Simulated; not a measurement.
{"series": "Local modes of Be_In(-1) across hosts", "what_changes": "the host", "about": "These values are gathered from the members' own records, and the series may have further members that aren't given here. A pair of members is compared in the methods that have both. The methods disagree on it if two put it in opposite orders, each by more than any stated margin, and it's otherwise too close to tell if one is within that margin. Signs are counted likewise. A percentage is null where the mean size is within the margin. Agreement between methods doesn't show that they're right.", "quantities": [{"quantity": "the harmonic wavenumber of the highest local vibrational mode of the defect's light atoms and their neighbours, in cm⁻¹", "methods_and_checks": ["Plane-wave PAW DFT in VASP, by finite displacements, in cells of 64 to 224 sites. Each method relaxes the defect itself, on one fixed lattice. A mode counts as local only outside the host's phonon bands, so a defect with none may still vibrate faster than one whose mode lies in a gap between them. Another method's value is for the mode that is highest in r²SCAN, though it may not be that method's own highest. It's r²SCAN's value times their ratio, which may be from a smaller cell or fewer k-points. A small v is a vacancy. For modes of heavier atoms, r²SCAN passed a check against 45 measured lines in semiconductors, with none in an oxide. It found no mode for one. Its harmonic values of the rest were 2.0% off on average and 9% at worst, and its changes between defects in one host were 8% off, with the right sign in 269 of the 270 that were over 3%. HSE06 was about 2% off, and PBEsol and RPBE 3 to 4% too low."], "members": [{"member": "bixbyite In₂O₃", "note": "In r²SCAN it lies 24% above the host's phonon bands. The light atom with the largest share is Be (68%), which is nearest to O at 1.60 Å and O at 1.62 Å.", "r²SCAN": 776.0, "HSE06": 789.0, "PBEsol": 763.0, "RPBE": 780.0}, {"member": "zinc-blende InP", "note": "In r²SCAN it lies 29% above the host's phonon bands. The light atom with the largest share is Be (81%), which is nearest to P at 2.28 Å and P at 2.28 Å.", "r²SCAN": 440.0, "HSE06": 447.0, "PBEsol": 457.0, "RPBE": 461.0}], "agreement": {"margin": 10.0, "all methods": {"on_each_member's_sign": {"agree": 2, "disagree": 0}, "on_each_pair's_order": {"agree": 1, "disagree": 0}}, "HSE06 against r²SCAN": {"on_each_member's_sign": {"agree": 2, "disagree": 0}, "on_each_pair's_order": {"agree": 1, "disagree": 0}, "mean_difference": 10.0, "mean_absolute_difference_as_percent_of_the_mean_size": 1.6, "mean_absolute_difference_in_changes_between_members_as_percent_of_their_mean_size": 1.8}, "PBEsol against r²SCAN": {"on_each_member's_sign": {"agree": 2, "disagree": 0}, "on_each_pair's_order": {"agree": 1, "disagree": 0}, "mean_difference": 2.0, "mean_absolute_difference_as_percent_of_the_mean_size": 2.5, "mean_absolute_difference_in_changes_between_members_as_percent_of_their_mean_size": 8.9}, "RPBE against r²SCAN": {"on_each_member's_sign": {"agree": 2, "disagree": 0}, "on_each_pair's_order": {"agree": 1, "disagree": 0}, "mean_difference": 12.5, "mean_absolute_difference_as_percent_of_the_mean_size": 2.1, "mean_absolute_difference_in_changes_between_members_as_percent_of_their_mean_size": 5.1}}}]}